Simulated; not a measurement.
{"material": "R3m MoS₂(0001) on F-43m GaN(111)A", "family": "junctions of semiconductors and insulators", "design": {"substrate": "GaN F-43m", "film": "MoS2 R3m", "fit": 1}, "method": "One abrupt interface between two stoichiometric slabs in vacuum, at 0 K, with the film strained to the substrate. Indices are on the axes of each space group's standard setting. Each crystal was relaxed beforehand in r²SCAN+rVV10 in VASP. The learned potential PET-MAD ranked its faces and endings, and with D3 chose the arrangement, and but for magnetic metals and some other magnets set the film's thinning and inner displacements and each slab's far face, which DFT holds as they are. r²SCAN+rVV10 in our DFT code (PAW, 480 eV, dipole correction) relaxed up to 6 Å on each side of the interface, and the same atoms of each slab alone, for up to three pairs of endings. The values are those of the pair with the highest work of separation less the cost of its two cuts, which is the potential's less what the bare slabs gain in DFT. Band edges are those of the unstrained bulk crystals in HSE06, plus any spin–orbit shift from r²SCAN in VASP, lined up by the atoms' potentials in each slab's middle, and followed to the interface along any field there.", "check_against_measurements": {"summary": "The valence offsets were compared with published measurements on 103 pairs, whatever face was measured, and the conduction offsets on 40, many of them derived from measured gaps. They were 0.91 and 0.93 eV off (root mean square). Half of the valence offsets were within 0.38 eV, but 19 missed by over 1 eV, and the worst by 3.9 eV. Sorted afterwards, those with a face that is said to be made neutral by a partly filled plane, or with a warning of a field, did no better than predicting no change, and those with a gap of over 6 eV were about 1.2 eV off. The work and the dipole are unchecked. About a fifth of the library was added after this comparison: most of its magnets, ordered alloys and semimetals, every crystal of over 24 atoms, and those with Pr, Nd or a noble gas.", "properties": {"valence offset": {"bar": "missed, with a mean error in a change of 0.92 eV, against a bar of 0.35 and 1.76 for predicting no change", "least_change_taken_as_resolved": "0.95 eV"}, "conduction offset": {"bar": "missed, with a mean error in a change of 0.70 eV, against a bar of 0.35 and 1.42 for predicting no change", "least_change_taken_as_resolved": "0.95 eV"}}}, "known_limit": "Our DFT code often warns that a k-mesh, which is shifted off Γ, lacks the crystal's symmetry. For 107 bulk crystals with that warning, the HSE06 gaps were within 0.1 eV of VASP's. Its effect on the slabs is untested.", "warnings": ["Nothing tests how far the two crystals would react in time, or whether this interface could be grown. Other faces, endings or oxygen contents can give very different values."], "caution": "Some of these results are doubtful; see the notes after them.", "substrate": {"formula": "GaN", "space_group": "F-43m", "lattice_lengths_A": [4.497, 4.497, 4.497], "face": "(111)A", "cells_in_the_ending": 4, "outer_planes_before_relaxing": "N, Ga₄ at 1.9 Å, N₄ at 2.6 Å", "on_the_relaxed_bare_face": "each element's outermost atom lies at a depth of 0.0 Å for N and 1.1 Å for Ga", "hse06_gap_eV": 3.0, "r2scan_rvv10_gap_without_spin_orbit_coupling_eV": 2.14, "spin_orbit_coupling_included": true, "bare_ionisation_energy_eV": 7.61, "bare_electron_affinity_eV": 4.6}, "film": {"formula": "MoS2", "space_group": "R3m", "lattice_lengths_A": [3.178, 3.178, 18.608], "face": "(0001)", "cells_in_the_ending": 1, "outer_planes_before_relaxing": "S, Mo at 1.6 Å", "on_the_relaxed_bare_face": "each element's outermost atom lies at a depth of 0.0 Å for S and 1.6 Å for Mo", "note": "The lattice lengths are the unstrained crystal's, and the bare levels the strained film's.", "hse06_gap_eV": 1.41, "r2scan_rvv10_gap_without_spin_orbit_coupling_eV": 1.02, "spin_orbit_coupling_included": true, "bare_ionisation_energy_eV": 5.74, "bare_electron_affinity_eV": 4.33}, "fit": "4 cells of MoS₂(0001) on 4 of GaN(111)A, with [11-20] along [10-1], in 35.0 Å² and 120 atoms; the film is strained by +0.1% and +0.1% in the plane and +0.4% along its normal", "values": {"valence_offset_eV": 2.02, "conduction_offset_eV": 0.42, "work_of_separation_J_per_m2": 0.53, "shortest_distance_across_A": 1.61, "interface_dipole_eV": 0.15, "alignment": "staggered (type II), with the lower conduction edge in GaN and the higher valence edge in MoS₂"}, "standard_errors": {"valence_offset_eV": 0.14, "conduction_offset_eV": 0.14, "interface_dipole_eV": 0.14}, "definitions": {"valence_offset_eV": "The film's valence edge less the substrate's.", "conduction_offset_eV": "The film's conduction edge less the substrate's.", "work_of_separation_J_per_m2": "The energy to part the interface into two relaxed slabs, with the film still strained.", "shortest_distance_across_A": "The shortest distance between an atom of the substrate and one of the film.", "interface_dipole_eV": "How far joining raises the film's levels against the substrate's, from where a common vacuum level puts them.", "standard_errors": "Rough allowances for tied endings, a field in a slab, charge in r²SCAN's bands or a semimetal's gap on the k-mesh. They aren't statistical, and leave out the method's own error."}, "search": ["the learned potential PET-MAD, with D3's dispersion, relaxed 32 placings of 2 pairs of endings, and has a work of separation of 1.08 J/m² for this one", "GaN(111)A is made neutral by a partly filled outer plane, and ends, before relaxing and in 4 cells of its face, in N, Ga₄ at 1.9 Å, N₄ at 2.6 Å", "MoS₂ ends, before relaxing and in one cell of its face, in S, Mo at 1.6 Å"], "other_endings": ["in the same DFT with GaN ending in Ga₃, N₄ at 0.6 Å, Ga₄ at 2.6 Å, which ranks 0.20 J/m² behind: valence offset +0.33 eV, conduction offset −1.26 eV, dipole +0.63 eV and work of separation 0.72 J/m², with a bare ionisation energy of 5.45 eV for GaN and S–Ga nearest across (its joined cell's furthest atom, of Ga, moved 0.25 Å; less sure, for a field in a slab, next to no gap in the joined cell and states deep in a bare slab's gap)"], "bonding": "shortest distance across 1.61 Å (S–N, the film's atom first); contacts within 1.17 times their covalent radii and 0.7 Å of both atoms' shortest: S–N 2.9 per nm² at 1.61 Å", "structure": {"cell_A": [[6.359, 0.0, 0.0], [-3.18, 5.507, 0.0], [0.0, 0.0, 60.48]], "symbols": "N N N Ga Ga Ga Ga N N N N Ga Ga Ga Ga N N N N Ga Ga Ga Ga N N N N Ga Ga Ga Ga N N N N Ga Ga Ga Ga N N N N Ga Ga Ga Ga N N N N Ga Ga Ga Ga N N N N Ga Ga Ga Ga N N N N Ga Ga Ga Ga N S Mo S S Mo S S Mo S S Mo S S Mo S S Mo S S Mo S S Mo S S Mo S S Mo S S Mo S S Mo S S Mo S S Mo S S Mo S S Mo S", "substrate_atoms": 72, "positions_from_the_learned_potential_A": [[4.75, 2.77, 7.44], [3.18, 5.47, 7.44], [1.62, 2.77, 7.44], [0.0, 3.42, 8.05], [1.38, 1.04, 8.05], [3.18, 3.67, 7.98], [4.99, 1.04, 8.06], [0.0, 3.69, 9.98], [1.61, 0.91, 9.99], [3.18, 3.67, 10.0], [4.75, 0.91, 9.99], [1.61, 4.58, 10.62], [3.18, 1.86, 10.62], [-1.61, 4.58, 10.62], [0.0, 1.84, 10.65], [1.59, 4.59, 12.58], [3.18, 1.84, 12.58], [-1.59, 4.59, 12.58], [-0.0, 1.84, 12.58], [0.0, 0.0, 13.22], [-1.59, 2.75, 13.22], [3.18, 0.0, 13.22], [1.59, 2.75, 13.22], [0.0, 0.0, 15.17], [-1.59, 2.75, 15.17], [3.18, 0.0, 15.17], [1.59, 2.75, 15.17], [1.59, 0.92, 15.82], [-0.0, 3.67, 15.82], [4.77, 0.92, 15.82], [3.18, 3.67, 15.82], [1.59, 0.92, 17.77], [-0.0, 3.67, 17.77], [4.77, 0.92, 17.77], [3.18, 3.67, 17.77], [3.18, 1.84, 18.42], [1.59, 4.59, 18.42], [-0.0, 1.84, 18.42], [-1.59, 4.59, 18.42], [3.18, 1.84, 20.36], [1.59, 4.59, 20.36], [-0.0, 1.84, 20.36], [-1.59, 4.59, 20.36], [-1.59, 2.75, 21.01], [-0.0, 0.0, 21.01], [1.59, 2.75, 21.01], [3.18, 0.0, 21.01], [-1.59, 2.75, 22.96], [-0.0, 0.0, 22.96], [1.59, 2.75, 22.96], [3.18, 0.0, 22.96], [-0.0, 3.67, 23.61], [1.59, 0.92, 23.61], [3.18, 3.67, 23.61], [4.77, 0.92, 23.61], [-0.0, 3.65, 25.58], [1.57, 0.93, 25.59], [3.18, 3.67, 25.56], [4.78, 0.93, 25.59], [1.59, 4.59, 26.14], [3.18, 1.84, 26.15], [-1.6, 4.59, 26.14], [-0.0, 1.84, 26.28], [1.57, 4.6, 28.11], [3.18, 1.82, 28.11], [-1.58, 4.6, 28.11], [-0.01, 1.84, 28.42], [3.17, 5.41, 28.87], [4.68, 2.8, 28.87], [-0.01, 5.51, 28.49], [1.67, 2.8, 28.87], [3.17, 3.68, 30.04], [3.16, 1.85, 53.04], [4.75, 0.93, 51.49], [3.16, 1.85, 49.93], [3.16, 3.68, 46.9], [4.75, 2.76, 45.34], [3.16, 3.68, 43.79], [4.75, 2.76, 40.67], [3.16, 1.84, 39.12], [4.75, 2.76, 37.56], [4.74, 0.92, 34.63], [-0.02, 0.08, 33.06], [4.75, 0.93, 31.46], [-0.02, 1.85, 53.04], [1.57, 0.93, 51.49], [-0.02, 1.85, 49.93], [-0.01, 3.68, 46.9], [1.58, 2.76, 45.34], [-0.01, 3.68, 43.79], [1.58, 2.76, 40.67], [-0.01, 1.84, 39.12], [1.58, 2.76, 37.56], [1.58, 0.92, 34.63], [3.16, 0.01, 33.03], [1.58, 0.93, 31.46], [1.57, 4.61, 53.04], [3.16, 3.69, 51.49], [1.57, 4.61, 49.93], [4.75, 0.93, 46.9], [6.34, 0.01, 45.34], [4.75, 0.93, 43.79], [6.34, 0.01, 40.67], [1.58, 4.6, 39.12], [6.34, 0.01, 37.56], [3.16, 3.68, 34.56], [-1.54, 2.73, 33.06], [3.17, 3.68, 31.67], [-1.61, 4.61, 53.04], [-0.02, 3.69, 51.49], [-1.61, 4.61, 49.93], [1.58, 0.93, 46.9], [3.16, 0.01, 45.34], [1.58, 0.93, 43.79], [3.16, 0.01, 40.67], [-1.6, 4.6, 39.12], [3.16, 0.01, 37.56], [-0.01, 3.7, 34.63], [1.51, 2.73, 33.06], [-0.01, 3.69, 31.46]], "relaxed_positions_A": [[4.75, 2.77, 7.44], [3.18, 5.47, 7.44], [1.62, 2.77, 7.44], [0.0, 3.42, 8.05], [1.38, 1.04, 8.05], [3.18, 3.67, 7.98], [4.99, 1.04, 8.06], [0.0, 3.69, 9.98], [1.61, 0.91, 9.99], [3.18, 3.67, 10.0], [4.75, 0.91, 9.99], [1.61, 4.58, 10.62], [3.18, 1.86, 10.62], [-1.61, 4.58, 10.62], [0.0, 1.84, 10.65], [1.59, 4.59, 12.58], [3.18, 1.84, 12.58], [-1.59, 4.59, 12.58], [0.0, 1.84, 12.58], [0.0, 0.0, 13.22], [-1.59, 2.75, 13.22], [3.18, 0.0, 13.22], [1.59, 2.75, 13.22], [0.0, 0.0, 15.17], [-1.59, 2.75, 15.17], [3.18, 0.0, 15.17], [1.59, 2.75, 15.17], [1.59, 0.92, 15.82], [0.0, 3.67, 15.82], [4.77, 0.92, 15.82], [3.18, 3.67, 15.82], [1.59, 0.92, 17.77], [0.0, 3.67, 17.77], [4.77, 0.92, 17.77], [3.18, 3.67, 17.77], [3.18, 1.84, 18.42], [1.59, 4.59, 18.42], [0.0, 1.84, 18.42], [-1.59, 4.59, 18.42], [3.18, 1.84, 20.36], [1.59, 4.59, 20.36], [0.0, 1.84, 20.36], [-1.59, 4.59, 20.36], [-1.59, 2.75, 21.01], [0.0, 0.0, 21.01], [1.59, 2.75, 21.01], [3.18, 0.0, 21.01], [-1.59, 2.75, 22.96], [0.0, 0.0, 22.96], [1.59, 2.75, 22.96], [3.18, 0.0, 22.96], [0.0, 3.67, 23.61], [1.59, 0.92, 23.61], [3.18, 3.67, 23.61], [4.77, 0.92, 23.61], [-0.0, 3.65, 25.56], [1.57, 0.93, 25.56], [3.18, 3.67, 25.55], [4.79, 0.93, 25.56], [1.58, 4.6, 26.17], [3.18, 1.83, 26.17], [-1.58, 4.59, 26.17], [-0.0, 1.84, 26.28], [1.55, 4.61, 28.09], [3.18, 1.8, 28.09], [-1.56, 4.61, 28.09], [-0.0, 1.84, 28.38], [3.17, 5.4, 28.81], [4.67, 2.81, 28.81], [-0.01, 5.51, 28.83], [1.68, 2.81, 28.81], [3.18, 3.67, 30.05], [3.18, 1.85, 53.15], [4.77, 0.93, 51.59], [3.18, 1.85, 50.04], [3.18, 3.68, 47.0], [4.77, 2.76, 45.45], [3.18, 3.68, 43.9], [4.77, 2.76, 40.78], [3.18, 1.84, 39.22], [4.77, 2.76, 37.67], [4.75, 0.91, 34.6], [0.01, 0.09, 33.04], [4.74, 0.9, 31.38], [-0.0, 1.85, 53.15], [1.59, 0.93, 51.59], [-0.0, 1.85, 50.04], [-0.0, 3.68, 47.0], [1.59, 2.76, 45.45], [-0.0, 3.68, 43.9], [1.59, 2.76, 40.78], [-0.0, 1.84, 39.22], [1.59, 2.76, 37.67], [1.62, 0.91, 34.61], [3.18, 0.0, 33.01], [1.63, 0.9, 31.38], [1.59, 4.6, 53.15], [3.18, 3.68, 51.59], [1.59, 4.6, 50.04], [4.77, 0.92, 47.0], [6.36, 0.01, 45.45], [4.77, 0.92, 43.9], [6.36, 0.01, 40.78], [1.59, 4.59, 39.22], [6.36, 0.0, 37.67], [3.18, 3.67, 34.53], [-1.51, 2.72, 33.04], [3.18, 3.67, 31.66], [-1.59, 4.6, 53.15], [-0.0, 3.68, 51.59], [-1.59, 4.6, 50.04], [1.59, 0.92, 47.0], [3.18, 0.01, 45.45], [1.59, 0.92, 43.9], [3.18, 0.01, 40.78], [-1.59, 4.59, 39.22], [3.18, 0.0, 37.67], [0.0, 3.7, 34.6], [1.51, 2.71, 33.04], [0.0, 3.72, 31.38]], "largest_force_eV_per_A": 0.051}, "notes_on_the_results": {"warnings": ["The slab of GaN carries a field, by which its levels are put 0.93 eV lower at the interface than in its middle. The values are less sure for that.", "Alone, the slab of GaN has states deep in its gap, as a face that isn't fully reconstructed does. Its bare levels, the dipole and the work may therefore be far from a real surface's, and so may the line-up where the crystals hardly bond.", "The joined cell has next to no gap in r²SCAN, so the offsets depend on how the states there are filled.", "The joined cell has rearranged, moving an atom of N in GaN by 2.0 Å and an atom of Mo in MoS₂ by 1.9 Å, and another search could end elsewhere.", "Alone, the slab of GaN has rearranged, moving an atom of N by 2.0 Å, much as in the joined cell. Its bare levels are that slab's, and the work is measured against it."]}, "run_times": ["structure search with the learned potential PET-MAD and D3 (120 atoms): 254 s on 16 vCPUs (AMD EPYC).", "r²SCAN+rVV10 potentials and edges of a bulk crystal in our DFT code, 2 runs (2 to 3 atoms): 6 to 9 s each on 16 vCPUs (AMD EPYC).", "HSE06 band edges of a bulk crystal in our DFT code, 2 runs (2 to 3 atoms): 4 to 17 s each on 16 vCPUs (AMD EPYC).", "r²SCAN+rVV10 relaxation of a slab in our DFT code, 5 runs (48 to 120 atoms): 48 to 887 s each on 16 vCPUs (AMD EPYC).", "r²SCAN+rVV10 single point of a slab in our DFT code, 5 runs (48 to 120 atoms): 20 to 233 s each on 16 vCPUs (AMD EPYC)."]}